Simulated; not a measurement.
{"series": "Adsorption of compounds of W on β-Si₃N₄(0001) with 6.0 F and 6.0 NH per nm²", "what_changes": "the ligands", "about": "These values are gathered from the members' own records, and the series may have further members that aren't given here. A pair of members is compared in the methods that have both. The methods disagree on it if two put it in opposite orders, each by more than any stated margin, and it's otherwise too close to tell if one is within that margin. Signs are counted likewise. A percentage is null where the mean size is within the margin. Agreement between methods doesn't show that they're right.", "quantities": [{"quantity": "adsorption energy, in eV", "methods_and_checks": ["Plane-wave PAW DFT, with one adsorbate in a periodic slab's cell. A learned potential proposed the poses, r²SCAN+rVV10 relaxed the best, and the other functionals took its lowest structure, which they relaxed again on metals and left as it was elsewhere, so another form may be lower in them. Each value is for the lowest structure found in which the adsorbate stays whole, counted from the clean slab and the free adsorbate, and is negative for binding. A member that reacted in every start, or in effect in its lowest structure, is missing. Reactions weren't searched for and no barrier was calculated, so a member with no remark on a lower product may be only metastable too. Members can also differ in their cell, as each one's coverage shows, and unlike surfaces in their slab's thickness and in how fully they're ended."], "members": [{"member": "WCl5", "note": "0.7 per nm²; W bonded to the surface's F at 2.36 Å, hydrogen-bonded; its class is unchecked against measurements", "r²SCAN+rVV10": -0.67, "rev-vdW-DF2": -0.47, "RPBE-D3": -0.49, "HSE06-D3": -0.78, "ωB97M-V": -0.72}, {"member": "WF6", "note": "0.7 per nm²; no bond to the surface; its class is unchecked against measurements", "r²SCAN+rVV10": -0.38, "rev-vdW-DF2": -0.26, "RPBE-D3": -0.34, "HSE06-D3": -0.41, "ωB97M-V": -0.36}, {"member": "W(CO)6", "note": "0.7 per nm²; hydrogen-bonded; its class is unchecked against measurements", "r²SCAN+rVV10": -0.55, "rev-vdW-DF2": -0.43, "RPBE-D3": -0.51, "HSE06-D3": -0.6, "ωB97M-V": -0.57}, {"member": "W(NtBu)2(NMe2)2", "note": "0.7 per nm²; no bond to the surface; its class is unchecked against measurements", "r²SCAN+rVV10": -0.77, "rev-vdW-DF2": -0.63, "RPBE-D3": -0.74, "HSE06-D3": -0.86, "ωB97M-V": -0.84}], "agreement": {"margin": 0.05, "all methods": {"on_each_member's_sign": {"agree": 4, "disagree": 0}, "on_each_pair's_order": {"agree": 5, "disagree": 0, "too_close_to_tell": 1}}, "rev-vdW-DF2 against r²SCAN+rVV10": {"on_each_member's_sign": {"agree": 4, "disagree": 0}, "on_each_pair's_order": {"agree": 5, "disagree": 0, "too_close_to_tell": 1}, "mean_difference": 0.145, "mean_absolute_difference_as_percent_of_the_mean_size": 24.5, "mean_absolute_difference_in_changes_between_members_as_percent_of_their_mean_size": 20.2}, "RPBE-D3 against r²SCAN+rVV10": {"on_each_member's_sign": {"agree": 4, "disagree": 0}, "on_each_pair's_order": {"agree": 5, "disagree": 0, "too_close_to_tell": 1}, "mean_difference": 0.0725, "mean_absolute_difference_as_percent_of_the_mean_size": 12.2, "mean_absolute_difference_in_changes_between_members_as_percent_of_their_mean_size": 34.9}, "HSE06-D3 against r²SCAN+rVV10": {"on_each_member's_sign": {"agree": 4, "disagree": 0}, "on_each_pair's_order": {"agree": 6, "disagree": 0}, "mean_difference": -0.07, "mean_absolute_difference_as_percent_of_the_mean_size": 11.8, "mean_absolute_difference_in_changes_between_members_as_percent_of_their_mean_size": 21.7}, "ωB97M-V against r²SCAN+rVV10": {"on_each_member's_sign": {"agree": 4, "disagree": 0}, "on_each_pair's_order": {"agree": 6, "disagree": 0}, "mean_difference": -0.03, "mean_absolute_difference_as_percent_of_the_mean_size": 6.8, "mean_absolute_difference_in_changes_between_members_as_percent_of_their_mean_size": 23.3}}}]}